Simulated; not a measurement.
{"series": "Core-level shifts of S in zinc-blende GaAs", "what_changes": "its site, its partner and the charge", "about": "These values are gathered from the members' own records, and the series may have further members that aren't given here. A pair of members is compared in the methods that have both. The methods disagree on it if two put it in opposite orders, each by more than any stated margin, and it's otherwise too close to tell if one is within that margin. Signs are counted likewise. A percentage is null where the mean size is within the margin. Agreement between methods doesn't show that they're right.", "quantities": [{"quantity": "its S 2p shift, against the line of S_As(+1) in the same crystal, in eV", "methods_and_checks": ["Each is a ΔSCF shift in VASP, with a whole core hole, on r²SCAN's structure in a cell of 216 sites, and is positive for a higher binding energy. A small v is a vacancy. This method missed its lab check: r²SCAN's shifts of hosts' atoms were a mean 56% off those measured for the same bonds at surfaces, at interfaces and in films, mostly too large at charged defects and too small at neutral ones, and its shifts of guests were 89% off. That of Si–H in silicon had the wrong sign, and no metal's line was checked. In our tests on a few gas molecules, the frozen core of this PAW file for S made S 2p shifts about 6% larger than all-electron ΔSCF's in PySCF. With one k-point, atoms that should be alike beside a deep defect in silicon can differ in their places and shifts, and the most shifted of them is the one given. This host's narrow gap probably gives it the same error."], "members": [{"member": "As_Ga–S_As(+1)", "note": "The S has 3 Ga at 2.35 to 2.36 Å.", "r²SCAN": -0.86, "HSE06": -0.88, "PBEsol": -0.76}, {"member": "Be_Ga–S_As(0)", "note": "The S has 1 Be at 2.29 Å and 3 Ga at 2.47 Å.", "r²SCAN": -0.29, "HSE06": -0.29, "PBEsol": -0.26}, {"member": "C_As–S_As(0)", "note": "The S has 4 Ga at 2.45 to 2.69 Å.", "r²SCAN": -0.38, "HSE06": -0.39, "PBEsol": -0.35}, {"member": "Cu_Ga–S_As(-1)", "note": "The S has 1 Cu at 2.35 Å and 3 Ga at 2.42 Å.", "r²SCAN": -0.62, "HSE06": -0.66, "PBEsol": -0.56}, {"member": "Ga_As–S_As(-1)", "note": "The S has 4 Ga at 2.42 to 2.59 Å. With the hole the far atoms feel only part of the charge that they do of a hole in the perfect crystal (70% in PBEsol). So some charge may have fallen towards that hole, or another final state may lie close by, and this shift is less sure.", "r²SCAN": -0.58, "HSE06": -0.59, "PBEsol": -0.54}, {"member": "Mg_Ga–S_As(0)", "note": "The S has 3 Ga at 2.45 Å and 1 Mg at 2.49 Å.", "r²SCAN": -0.37, "HSE06": -0.39, "PBEsol": -0.36}, {"member": "N_As–S_As(+1)", "note": "The S has 4 Ga at 2.46 to 2.62 Å.", "r²SCAN": -0.12, "HSE06": -0.12, "PBEsol": -0.11}, {"member": "S_As–H_i(0)", "note": "The S has 3 Ga at 2.39 Å.", "r²SCAN": -0.72, "HSE06": -0.73, "PBEsol": -0.68}, {"member": "S_As–Si_As(0)", "note": "The S has 4 Ga at 2.46 to 2.54 Å.", "r²SCAN": -0.28, "HSE06": -0.28, "PBEsol": -0.26}, {"member": "S_As–Si_Ga(0)", "note": "The S has 3 Ga at 2.34 to 2.35 Å.", "r²SCAN": -1.2, "HSE06": -1.23, "PBEsol": -1.07}, {"member": "S_As–Sn_Ga(0)", "note": "The S has 3 Ga at 2.36 to 2.37 Å.", "r²SCAN": -1.23, "HSE06": -1.24, "PBEsol": -1.09}, {"member": "S_As–Zn_Ga(0)", "note": "The S has 3 Ga at 2.44 Å and 1 Zn at 2.50 Å.", "r²SCAN": -0.37, "HSE06": -0.39, "PBEsol": -0.34}, {"member": "S_As–v_Ga(-2)", "note": "The S has 3 Ga at 2.37 Å.", "r²SCAN": -1.22, "HSE06": -1.25, "PBEsol": -1.15}], "agreement": {"margin": 0.1, "all methods": {"on_each_member's_sign": {"agree": 13, "disagree": 0}, "on_each_pair's_order": {"agree": 62, "disagree": 0, "too_close_to_tell": 16}}, "HSE06 against r²SCAN": {"on_each_member's_sign": {"agree": 13, "disagree": 0}, "on_each_pair's_order": {"agree": 63, "disagree": 0, "too_close_to_tell": 15}, "mean_difference": -0.0154, "mean_absolute_difference_as_percent_of_the_mean_size": 2.4, "mean_absolute_difference_in_changes_between_members_as_percent_of_their_mean_size": 3.3}, "PBEsol against r²SCAN": {"on_each_member's_sign": {"agree": 13, "disagree": 0}, "on_each_pair's_order": {"agree": 62, "disagree": 0, "too_close_to_tell": 16}, "mean_difference": 0.0546, "mean_absolute_difference_as_percent_of_the_mean_size": 8.6, "mean_absolute_difference_in_changes_between_members_as_percent_of_their_mean_size": 10.9}}}]}